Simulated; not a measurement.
{"material": "P6₃/mmc V₂AlC(0001) on Pm-3m BaZrO₃(100)", "family": "metals on semiconductors and insulators", "design": {"substrate": "BaZrO3", "film": "V2AlC", "fit": 1}, "method": "One abrupt interface between two stoichiometric slabs in vacuum, at 0 K, with the film strained to the substrate. Indices are on the axes of each space group's standard setting. Each crystal was relaxed beforehand in r²SCAN+rVV10 in VASP. The learned potential PET-MAD ranked its faces and endings, and with D3 chose the arrangement, and but for magnetic metals and some other magnets set the film's thinning and inner displacements and each slab's far face, which DFT holds as they are. r²SCAN+rVV10 in our DFT code (PAW, 480 eV, dipole correction) relaxed up to 6 Å on each side of the interface, and the same atoms of each slab alone, for up to three pairs of endings. The values are those of the pair with the highest work of separation less the cost of its two cuts, which is the potential's less what the bare slabs gain in DFT. Band edges are those of the unstrained bulk crystals in HSE06, plus any spin–orbit shift from r²SCAN in VASP, lined up by the atoms' potentials in each slab's middle, and followed to the interface along any field there.", "check_against_measurements": {"summary": "The barriers were compared with published measurements on 249 pairs, whatever face was measured and with a pair's two barriers related by its measured gap, and were 0.45 eV off for electrons and 0.53 for holes (root mean square), with the largest misses on wide gaps. Their differences between two substrates under one metal beat predicting none, though for electrons only narrowly without the gaps of over 5 eV, but those between two metals on one substrate didn't: they were 0.44 eV off against 0.38, though 70% of those measured at 0.2 eV or more had the right sign. The works were compared with those of 62 pairs, mostly from liquid drops on ceramics or glass and then raised by 28% (the median by which the solid metals' calculated surface energies exceed their liquids' measured surface tensions), and were 0.76 J/m² too high on average, most of all on nitrides, SiC and diamond, and their differences were worse than predicting none (1.04 against 0.54 J/m²). The dipole is unchecked. Where two metals' barriers were calculated to differ by 0.65 eV or more, the measured difference was typically a third of that, so a ranking of metals is the calculation's, and may not hold in real contacts. The 25 electron barriers that were calculated at 0.6 eV or less, with 1.5 eV or more for holes, were 0.5 eV too low on average. About a fifth of the library was added after this comparison: most of its magnets, ordered alloys and semimetals, every crystal of over 24 atoms, and those with Pr, Nd or a noble gas. Eleven electron barriers with those metals, seven of them Cr's, were then 0.77 eV off, or 0.43 without Cr on BN, which was 2.2 eV too low. Three more were stopped unfinished.", "properties": {"electron barrier": {"bar": "missed, with an error in a change of substrate of 0.63 eV, against a bar of 0.40 and 1.31 for predicting no change", "least_change_taken_as_resolved": "0.65 eV"}, "hole barrier": {"bar": "missed, with an error in a change of substrate of 0.80 eV, against a bar of 0.40 and 1.71 for predicting no change", "least_change_taken_as_resolved": "0.8 eV"}}, "failed": {"a barrier's change between two metals on one substrate": "an error of 0.44 eV, against a bar of 0.40 and 0.38 for predicting no change", "work of separation": "an error in a change of 1.04 J/m², against a bar of 0.45 and 0.54 for predicting no change"}}, "known_limit": "Against measurements of liquid metals on crystals with a gap, this method's works of separation did worse than predicting no change. They are those of ideal, clean faces, and can be many times the measured ones, above all on diamond, SiC and nitrides.", "warnings": ["Nothing tests how far the two crystals would react in time, or whether this interface could be grown. Other faces, endings or oxygen contents can give very different values."], "caution": "Some of these results are doubtful; see the notes after them.", "substrate": {"formula": "BaZrO3", "space_group": "Pm-3m", "lattice_lengths_A": [4.195, 4.195, 4.195], "face": "(100)", "cells_in_the_ending": 1, "outer_planes_before_relaxing": "ZrO₂, BaO at 2.1 Å", "on_the_relaxed_bare_face": "each element's outermost atom lies at a depth of 0.0 Å for O, 0.0 Å for Zr and 1.9 Å for Ba", "hse06_gap_eV": 4.68, "r2scan_rvv10_gap_without_spin_orbit_coupling_eV": 3.74, "spin_orbit_coupling_included": true, "bare_ionisation_energy_eV": 6.45, "bare_electron_affinity_eV": 1.77}, "film": {"formula": "V2AlC", "space_group": "P6_3/mmc", "lattice_lengths_A": [2.88, 2.88, 13.097], "face": "(0001)", "cells_in_the_ending": 1, "outer_planes_before_relaxing": "V, C at 1.1 Å, V at 2.3 Å", "on_the_relaxed_bare_face": "each element's outermost atom lies at a depth of 0.0 Å for V, 1.0 Å for C and 4.3 Å for Al", "note": "The lattice lengths are the unstrained crystal's, and the bare levels the strained film's.", "bare_work_function_eV": 4.86}, "fit": "12 cells of V₂AlC(0001) on 5 of BaZrO₃(100), with [11-20] along [011], in 88.0 Å² and 221 atoms; the film is strained by +3.0% and −0.9% in the plane and −0.6% along its normal", "values": {"electron_barrier_eV": 0.48, "hole_barrier_eV": 4.19, "work_of_separation_J_per_m2": 1.84, "shortest_distance_across_A": 2.05, "interface_dipole_eV": 2.6}, "standard_errors": {}, "definitions": {"electron_barrier_eV": "The substrate's conduction edge less the Fermi level.", "hole_barrier_eV": "The Fermi level less the substrate's valence edge.", "work_of_separation_J_per_m2": "The energy to part the interface into two relaxed slabs, with the film still strained.", "shortest_distance_across_A": "The shortest distance between an atom of the substrate and one of the film.", "interface_dipole_eV": "How far joining raises the film's levels against the substrate's, from where a common vacuum level puts them."}, "search": ["the learned potential PET-MAD, with D3's dispersion, relaxed 32 placings of 4 pairs of endings, and has a work of separation of 2.44 J/m² for this one", "BaZrO₃ ends, before relaxing and in one cell of its face, in ZrO₂, BaO at 2.1 Å", "V₂AlC ends, before relaxing and in one cell of its face, in V, C at 1.1 Å, V at 2.3 Å"], "other_endings": ["in the same DFT with V₂AlC ending in Al, V at 2.1 Å, which ranks 0.71 J/m² behind: electron barrier 0.75 eV, hole barrier 3.93 eV, dipole +1.75 eV and work of separation 1.10 J/m², with a bare work function of 4.27 eV for V₂AlC and Al–O nearest across (its joined cell's furthest atom, of O, moved 0.57 Å)", "in the same DFT with BaZrO₃ ending in BaO, ZrO₂ at 2.1 Å, which ranks 0.84 J/m² behind: electron barrier 1.47 eV, hole barrier 3.21 eV, dipole +3.23 eV and work of separation 1.01 J/m², with a bare ionisation energy of 4.84 eV for BaZrO₃ and V–O nearest across (its joined cell's furthest atom, of O, moved 2.10 Å; less sure, for a rearranged joined cell and the start of a reaction or of mixing)"], "bonding": "shortest distance across 2.05 Å (V–O, the film's atom first); contacts within 1.17 times their covalent radii and 0.7 Å of both atoms' shortest: V–O 14.8 per nm² at 2.05–2.32 Å, V–Zr 9.1 per nm² at 2.60–2.90 Å", "structure": {"cell_A": [[4.195, 4.195, 0.0], [-12.584, 8.389, 0.0], [0.0, 0.0, 46.08]], "symbols": "Ba O Zr O O Ba O Zr O O Ba O Zr O O Ba O Zr O O Ba O Zr O O Ba O Zr O O Ba O Zr O O Ba O Zr O O Ba O Zr O O Ba O Zr O O Ba O Zr O O Ba O Zr O O Ba O Zr O O Ba O Zr O O Ba O Zr O O Ba O Zr O O Ba O Zr O O Ba O Zr O O Ba O Zr O O Ba O Zr O O Ba O Zr O O Ba O Zr O O Ba O Zr O O Ba O Zr O O Ba O Zr O O Al V C V Al V C V Al V C V Al V C V Al V C V Al V C V Al V C V Al V C V Al V C V Al V C V Al V C V Al V C V Al V C V Al V C V Al V C V Al V C V Al V C V Al V C V Al V C V Al V C V Al V C V Al V C V Al V C V Al V C V", "substrate_atoms": 125, "positions_from_the_learned_potential_A": [[-8.38, 8.39, 7.16], [-6.3, 10.48, 7.01], [-6.29, 10.49, 9.05], [-8.39, 10.48, 9.07], [-6.29, 8.39, 9.07], [-8.39, 8.39, 11.22], [-6.29, 10.49, 11.2], [-6.29, 10.49, 13.29], [-8.39, 10.49, 13.29], [-6.29, 8.39, 13.29], [-8.39, 8.39, 15.39], [-6.29, 10.49, 15.39], [-6.29, 10.49, 17.48], [-8.39, 10.49, 17.48], [-6.29, 8.39, 17.48], [-8.39, 8.39, 19.58], [-6.29, 10.49, 19.58], [-6.29, 10.5, 21.67], [-8.4, 10.51, 21.66], [-6.31, 8.41, 21.74], [-8.34, 8.51, 23.65], [-6.61, 10.57, 23.89], [-5.82, 10.35, 25.85], [-8.98, 10.02, 26.85], [-5.74, 8.33, 25.99], [-4.19, 4.2, 7.16], [-2.11, 6.29, 7.01], [-2.1, 6.29, 9.05], [-4.2, 6.29, 9.07], [-2.1, 4.19, 9.07], [-4.19, 4.19, 11.22], [-2.1, 6.29, 11.2], [-2.1, 6.29, 13.29], [-4.19, 6.29, 13.29], [-2.1, 4.19, 13.29], [-4.19, 4.19, 15.39], [-2.1, 6.29, 15.39], [-2.1, 6.29, 17.48], [-4.19, 6.29, 17.48], [-2.1, 4.19, 17.48], [-4.19, 4.19, 19.58], [-2.1, 6.29, 19.58], [-2.11, 6.29, 21.61], [-4.18, 6.31, 21.58], [-2.1, 4.19, 21.67], [-4.21, 4.2, 23.71], [-2.12, 6.26, 23.74], [-2.1, 6.25, 25.83], [-4.22, 5.76, 26.03], [-1.64, 4.24, 25.94], [-4.19, 8.39, 7.16], [-6.3, 6.29, 7.01], [-6.29, 6.29, 9.05], [-8.39, 6.29, 9.07], [-2.1, 8.39, 9.07], [-4.19, 8.39, 11.22], [-6.29, 6.29, 11.2], [-6.29, 6.29, 13.29], [-8.39, 6.29, 13.29], [-6.29, 4.19, 13.29], [-4.19, 8.39, 15.39], [-6.29, 6.29, 15.39], [-6.29, 6.29, 17.48], [-8.39, 6.29, 17.48], [-6.29, 4.19, 17.48], [-4.19, 8.39, 19.58], [-6.29, 6.29, 19.58], [-6.27, 6.29, 21.67], [-8.4, 6.3, 21.79], [-6.27, 4.19, 21.68], [-4.11, 8.29, 23.69], [-5.99, 6.25, 23.74], [-6.27, 6.17, 25.87], [-8.24, 6.45, 25.1], [-2.42, 8.26, 25.98], [-12.58, 8.39, 7.16], [2.09, 2.09, 7.01], [-10.49, 10.49, 9.05], [-0.0, 2.09, 9.07], [-10.49, 8.39, 9.07], [-8.39, 12.58, 11.22], [-10.49, 10.49, 11.2], [2.1, 2.1, 13.29], [-0.0, 2.1, 13.29], [-10.49, 8.39, 13.29], [0.0, 0.0, 15.39], [2.1, 2.1, 15.39], [2.1, 2.1, 17.48], [-0.0, 2.1, 17.48], [-10.49, 8.39, 17.48], [0.0, 0.0, 19.58], [2.1, 2.1, 19.58], [2.09, 2.1, 21.64], [0.01, 2.08, 21.74], [-10.48, 8.39, 21.71], [4.14, 4.19, 23.7], [-10.44, 10.35, 23.88], [1.73, 2.23, 25.9], [-0.19, 1.64, 25.98], [-10.95, 7.89, 26.87], [0.01, 4.2, 7.16], [-2.11, 2.09, 7.01], [-2.1, 2.1, 9.05], [-0.0, 6.29, 9.07], [2.1, 4.19, 9.07], [0.0, 4.19, 11.22], [-2.1, 2.1, 11.2], [-2.1, 2.1, 13.29], [0.0, 6.29, 13.29], [2.1, 4.19, 13.29], [-0.0, 4.19, 15.39], [-2.1, 2.1, 15.39], [-2.1, 2.1, 17.48], [0.0, 6.29, 17.48], [2.1, 4.19, 17.48], [-0.0, 4.19, 19.58], [-2.1, 2.1, 19.58], [-2.11, 2.11, 21.64], [0.0, 6.25, 21.68], [2.11, 4.18, 21.75], [-0.07, 4.26, 23.66], [-2.12, 2.12, 23.75], [-2.19, 2.2, 25.82], [0.02, 6.74, 25.95], [1.55, 4.2, 25.95], [-9.01, 10.15, 39.07], [-8.54, 11.77, 36.88], [2.42, 2.91, 35.77], [-9.0, 10.13, 34.65], [-8.52, 11.74, 32.51], [-9.02, 10.18, 30.45], [2.45, 2.91, 29.24], [-8.43, 11.67, 28.13], [-11.11, 8.05, 39.07], [-10.64, 9.67, 36.88], [0.32, 0.81, 35.77], [-11.1, 8.03, 34.65], [-10.62, 9.65, 32.51], [-11.12, 8.05, 30.46], [0.36, 0.77, 29.27], [-10.51, 9.55, 28.25], [-6.21, 9.45, 39.07], [-9.94, 6.87, 36.88], [-7.37, 10.6, 35.77], [-6.2, 9.43, 34.65], [-9.92, 6.85, 32.51], [-6.22, 9.41, 30.44], [-7.4, 10.58, 29.37], [-9.98, 6.92, 28.38], [-5.52, 6.65, 39.07], [-5.05, 8.27, 36.88], [-6.67, 7.8, 35.77], [-5.5, 6.63, 34.65], [-5.03, 8.25, 32.51], [-5.45, 6.64, 30.36], [-6.68, 7.84, 29.34], [-5.21, 8.34, 28.08], [-8.31, 7.35, 39.07], [-7.84, 8.97, 36.88], [-9.47, 8.5, 35.77], [-8.3, 7.33, 34.65], [-7.82, 8.95, 32.51], [-8.28, 7.33, 30.47], [-9.42, 8.51, 29.44], [-7.9, 8.99, 28.22], [-3.42, 8.75, 39.07], [-7.14, 6.17, 36.88], [-4.58, 9.9, 35.77], [-3.41, 8.73, 34.65], [-7.12, 6.15, 32.51], [-3.42, 8.69, 30.36], [-4.64, 9.87, 29.36], [-7.25, 6.26, 28.37], [-2.72, 5.95, 39.07], [-2.25, 7.57, 36.88], [-3.88, 7.1, 35.77], [-2.71, 5.93, 34.65], [-2.23, 7.55, 32.51], [-2.72, 5.92, 30.25], [-3.91, 7.15, 29.13], [-2.3, 7.72, 28.1], [-4.82, 3.85, 39.07], [-4.35, 5.47, 36.88], [-5.97, 5.01, 35.77], [-4.81, 3.84, 34.65], [-4.33, 5.45, 32.51], [-4.8, 3.83, 30.28], [-5.97, 5.07, 29.25], [-4.35, 5.57, 28.03], [0.08, 5.25, 39.07], [-3.65, 2.68, 36.88], [-1.08, 6.4, 35.77], [0.09, 5.23, 34.65], [-3.63, 2.66, 32.51], [0.07, 5.23, 30.26], [-1.15, 6.39, 29.13], [-3.76, 2.62, 28.05], [0.78, 2.46, 39.07], [1.25, 4.08, 36.88], [-0.38, 3.61, 35.77], [0.79, 2.44, 34.65], [1.26, 4.05, 32.51], [0.8, 2.46, 30.32], [-0.33, 3.59, 29.11], [1.36, 4.1, 28.07], [-2.02, 3.15, 39.07], [-1.55, 4.78, 36.88], [-3.18, 4.31, 35.77], [-2.01, 3.14, 34.65], [-1.53, 4.75, 32.51], [-2.01, 3.14, 30.25], [-3.22, 4.28, 29.08], [-1.59, 4.65, 28.03], [2.87, 4.55, 39.07], [-0.85, 1.98, 36.88], [1.72, 5.71, 35.77], [2.89, 4.53, 34.65], [-0.83, 1.96, 32.51], [2.89, 4.54, 30.32], [1.73, 5.72, 29.16], [-0.71, 1.91, 28.11]], "relaxed_positions_A": [[-8.38, 8.39, 7.16], [-6.3, 10.48, 7.01], [-6.29, 10.49, 9.05], [-8.39, 10.48, 9.07], [-6.29, 8.39, 9.07], [-8.39, 8.39, 11.22], [-6.29, 10.49, 11.2], [-6.29, 10.49, 13.29], [-8.39, 10.49, 13.29], [-6.29, 8.39, 13.29], [-8.39, 8.39, 15.39], [-6.29, 10.49, 15.39], [-6.29, 10.49, 17.48], [-8.39, 10.49, 17.48], [-6.29, 8.39, 17.48], [-8.39, 8.39, 19.58], [-6.29, 10.49, 19.58], [-6.3, 10.5, 21.7], [-8.4, 10.52, 21.6], [-6.33, 8.41, 21.73], [-8.35, 8.47, 23.65], [-6.63, 10.6, 23.88], [-5.86, 10.33, 25.87], [-8.94, 10.05, 26.9], [-5.77, 8.33, 25.9], [-4.19, 4.2, 7.16], [-2.11, 6.29, 7.01], [-2.1, 6.29, 9.05], [-4.2, 6.29, 9.07], [-2.1, 4.19, 9.07], [-4.19, 4.19, 11.22], [-2.1, 6.29, 11.2], [-2.1, 6.29, 13.29], [-4.19, 6.29, 13.29], [-2.1, 4.19, 13.29], [-4.19, 4.19, 15.39], [-2.1, 6.29, 15.39], [-2.1, 6.29, 17.48], [-4.19, 6.29, 17.48], [-2.1, 4.19, 17.48], [-4.19, 4.19, 19.58], [-2.1, 6.29, 19.58], [-2.11, 6.28, 21.64], [-4.18, 6.32, 21.54], [-2.1, 4.18, 21.62], [-4.24, 4.2, 23.79], [-2.15, 6.23, 23.74], [-2.12, 6.24, 25.86], [-4.24, 5.8, 26.04], [-1.66, 4.24, 25.93], [-4.19, 8.39, 7.16], [-6.3, 6.29, 7.01], [-6.29, 6.29, 9.05], [-8.39, 6.29, 9.07], [-2.1, 8.39, 9.07], [-4.19, 8.39, 11.22], [-6.29, 6.29, 11.2], [-6.29, 6.29, 13.29], [-8.39, 6.29, 13.29], [-6.29, 4.19, 13.29], [-4.19, 8.39, 15.39], [-6.29, 6.29, 15.39], [-6.29, 6.29, 17.48], [-8.39, 6.29, 17.48], [-6.29, 4.19, 17.48], [-4.19, 8.39, 19.58], [-6.29, 6.29, 19.58], [-6.27, 6.28, 21.7], [-8.4, 6.29, 21.78], [-6.27, 4.19, 21.66], [-4.11, 8.28, 23.72], [-5.99, 6.25, 23.73], [-6.32, 6.2, 25.91], [-8.27, 6.39, 25.09], [-2.37, 8.27, 25.93], [-12.58, 8.39, 7.16], [2.09, 2.09, 7.01], [-10.49, 10.49, 9.05], [-0.0, 2.09, 9.07], [-10.49, 8.39, 9.07], [-8.39, 12.58, 11.22], [-10.49, 10.49, 11.2], [2.1, 2.1, 13.29], [0.0, 2.1, 13.29], [-10.49, 8.39, 13.29], [0.0, 0.0, 15.39], [2.1, 2.1, 15.39], [2.1, 2.1, 17.48], [0.0, 2.1, 17.48], [-10.49, 8.39, 17.48], [0.0, 0.0, 19.58], [2.1, 2.1, 19.58], [2.09, 2.1, 21.68], [0.0, 2.07, 21.72], [-10.47, 8.39, 21.67], [4.12, 4.21, 23.74], [-10.4, 10.36, 23.85], [1.77, 2.23, 25.94], [-0.17, 1.68, 25.94], [-10.92, 7.92, 26.91], [0.01, 4.2, 7.16], [-2.11, 2.09, 7.01], [-2.1, 2.1, 9.05], [-0.0, 6.29, 9.07], [2.1, 4.19, 9.07], [0.0, 4.19, 11.22], [-2.1, 2.1, 11.2], [-2.1, 2.1, 13.29], [0.0, 6.29, 13.29], [2.1, 4.19, 13.29], [0.0, 4.19, 15.39], [-2.1, 2.1, 15.39], [-2.1, 2.1, 17.48], [0.0, 6.29, 17.48], [2.1, 4.19, 17.48], [0.0, 4.19, 19.58], [-2.1, 2.1, 19.58], [-2.12, 2.11, 21.67], [-0.01, 6.26, 21.65], [2.1, 4.18, 21.73], [-0.08, 4.26, 23.71], [-2.13, 2.13, 23.74], [-2.19, 2.17, 25.84], [0.02, 6.7, 25.92], [1.59, 4.2, 25.88], [-8.98, 10.15, 39.12], [-8.51, 11.77, 36.93], [2.45, 2.91, 35.81], [-8.97, 10.13, 34.7], [-8.49, 11.75, 32.56], [-8.99, 10.18, 30.48], [2.45, 2.93, 29.29], [-8.44, 11.7, 28.21], [-11.08, 8.05, 39.12], [-10.61, 9.67, 36.93], [0.35, 0.81, 35.81], [-11.07, 8.03, 34.7], [-10.59, 9.65, 32.56], [-11.1, 8.05, 30.49], [0.37, 0.8, 29.3], [-10.5, 9.57, 28.29], [-6.18, 9.45, 39.12], [-9.91, 6.88, 36.93], [-7.34, 10.6, 35.81], [-6.17, 9.43, 34.7], [-9.89, 6.85, 32.56], [-6.2, 9.42, 30.48], [-7.36, 10.59, 29.4], [-9.91, 6.93, 28.41], [-5.48, 6.65, 39.12], [-5.01, 8.27, 36.93], [-6.64, 7.81, 35.81], [-5.47, 6.64, 34.7], [-5.0, 8.25, 32.56], [-5.42, 6.64, 30.4], [-6.64, 7.84, 29.38], [-5.17, 8.36, 28.15], [-8.28, 7.35, 39.12], [-7.81, 8.97, 36.93], [-9.44, 8.51, 35.81], [-8.27, 7.33, 34.7], [-7.79, 8.95, 32.56], [-8.26, 7.33, 30.52], [-9.41, 8.52, 29.49], [-7.89, 8.99, 28.3], [-3.39, 8.75, 39.12], [-7.11, 6.18, 36.93], [-4.54, 9.9, 35.81], [-3.38, 8.73, 34.7], [-7.09, 6.16, 32.56], [-3.38, 8.7, 30.41], [-4.62, 9.86, 29.43], [-7.24, 6.26, 28.42], [-2.69, 5.95, 39.12], [-2.22, 7.58, 36.93], [-3.84, 7.11, 35.81], [-2.68, 5.94, 34.7], [-2.2, 7.55, 32.56], [-2.7, 5.93, 30.3], [-3.87, 7.15, 29.16], [-2.25, 7.74, 28.15], [-4.78, 3.86, 39.12], [-4.31, 5.48, 36.93], [-5.94, 5.01, 35.81], [-4.77, 3.84, 34.7], [-4.3, 5.46, 32.56], [-4.77, 3.84, 30.34], [-5.94, 5.07, 29.3], [-4.35, 5.56, 28.07], [0.11, 5.26, 39.12], [-3.62, 2.68, 36.93], [-1.05, 6.41, 35.81], [0.12, 5.24, 34.7], [-3.6, 2.66, 32.56], [0.1, 5.23, 30.32], [-1.12, 6.4, 29.2], [-3.74, 2.61, 28.1], [0.81, 2.46, 39.12], [1.28, 4.08, 36.93], [-0.35, 3.61, 35.81], [0.82, 2.44, 34.7], [1.3, 4.06, 32.56], [0.82, 2.47, 30.36], [-0.31, 3.6, 29.14], [1.38, 4.13, 28.09], [-1.99, 3.16, 39.12], [-1.52, 4.78, 36.93], [-3.15, 4.31, 35.81], [-1.98, 3.14, 34.7], [-1.5, 4.76, 32.56], [-1.99, 3.15, 30.3], [-3.19, 4.3, 29.12], [-1.56, 4.71, 28.1], [2.91, 4.56, 39.12], [-0.82, 1.98, 36.93], [1.75, 5.71, 35.81], [2.92, 4.54, 34.7], [-0.8, 1.96, 32.56], [2.9, 4.57, 30.37], [1.75, 5.72, 29.21], [-0.71, 1.92, 28.14]], "largest_force_eV_per_A": 0.039}, "notes_on_the_results": {"warnings": ["The joined cell has rearranged, moving an atom of O in BaZrO₃ by 1.2 Å, and another search could end elsewhere.", "The crystals have begun to react or mix, and the values include that. These atoms have lost at least half of their shortest bonds to their own crystal, and are bonded to the other: 2 O of BaZrO₃ (from Zr to V)."]}, "run_times": ["structure search with the learned potential PET-MAD and D3 (221 atoms): 563 s on 16 vCPUs (AMD EPYC).", "r²SCAN+rVV10 potentials and edges of a bulk crystal in our DFT code (5 atoms): 5 s on 16 vCPUs (AMD EPYC).", "HSE06 band edges of a bulk crystal in our DFT code (5 atoms): 5 s on 16 vCPUs (AMD EPYC).", "r²SCAN+rVV10 relaxation of a slab in our DFT code, 2 runs (221 atoms): 6,591 to 7,338 s each on 16 vCPUs (Intel Xeon).", "r²SCAN+rVV10 relaxation of a slab in our DFT code, 8 runs (96 to 221 atoms): 97 to 4,225 s each on 16 vCPUs (AMD EPYC, Intel Xeon).", "r²SCAN+rVV10 single point of a slab in our DFT code, 3 runs (221 atoms): 213 to 319 s each on 60 vCPUs (AMD EPYC, Intel Xeon).", "r²SCAN+rVV10 single point of a slab in our DFT code, 4 runs (96 to 125 atoms): 73 to 146 s each on 16 vCPUs (AMD EPYC, Intel Xeon)."]}